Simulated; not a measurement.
{"formula": "YTiF7", "space_group": "P2_1/c", "property": "orbital make-up of the electronic states", "method": {"name": "r²SCAN, with Löwdin's projections of the states", "program": "our DFT code", "known_error": "In our tests on 61 crystals, our DFT code and VASP agreed within 0.05 eV on a centre and 1 point on a share nine times in ten, but another choice of orbitals often changes a share by 10 to 60% of itself, and typically moves a centre by 0.1 eV, or by 0.3 for an early metal's d and 0.7 for a metal's p."}, "notes": ["Our DFT code projects the states on free atoms' orbitals, made orthogonal by Löwdin's method, and our own script averages over energy, so counts and shares are approximate.", "A shell's centre is the mean energy of the middle 80% of its filled states, over all its element's atoms, and its marks are the means around their 10% and 90% points. Its count includes its share of the bonds, so a formally empty shell has one too.", "What a shell has below the lowest energy that is counted, as in the 2s bands of N, O and F, is left out, so its count can be short.", "Energies are from the valence-band top, and states are counted down to −12 eV. A shell may have gaps between its marks, so its centre is a mean and needn't be a level. Weight in a distant band can pull a mark far out, and the centre too.", "The shares of the highest filled and the lowest empty state are means over any states that are degenerate with them. Those within 0.3 eV can differ, since a flatter band nearby can outweigh that state.", "The rest of the states lies in shells that aren't named, such as most elements' outer s, or in no orbital, as between the atoms. Most metals' empty p shells aren't projected on, so their neighbours' counts and shares take in part of that weight.", "The d shell of Y is wide enough to take in part of the neighbours' states, so its weight in the filled states can be too high.", "The remaining notes are on the crystal's structure and ground state.", "The gap of a halide in r²SCAN is typically 25 to 35% too narrow, by our tests."], "values": {"filled_shells": {"Y 4d": {"electrons_per_atom": 0.9, "centre_eV": -2.35, "lower_mark_eV": -3.5, "upper_mark_eV": -0.9}, "Ti 3d": {"electrons_per_atom": 1.7, "centre_eV": -3.0, "lower_mark_eV": -3.7, "upper_mark_eV": -1.9}, "F 2p": {"electrons_per_atom": 5.5, "centre_eV": -1.63, "lower_mark_eV": -3.3, "upper_mark_eV": -0.4}}, "shares_within_0.3_eV_of_the_valence_band_top_percent": {"F 2p": 98, "Y 4d": 1, "Ti 3d": 1, "the rest": 1}, "shares_within_0.3_eV_of_the_conduction_band_bottom_percent": {"Ti 3d": 82, "F 2p": 15, "Y 4d": 1, "the rest": 2}, "shares_of_the_highest_filled_state_percent": {"F 2p": 99}, "shares_of_the_lowest_empty_state_percent": {"Ti 3d": 82, "F 2p": 12, "Y 4d": 4, "the rest": 2}}, "structure": {"cell": {"a": 8.75, "b": 5.441, "c": 11.759, "beta": 117.89}, "sites": [["Y", "4e", 0.1874, 0.2405, 0.2648], ["Ti", "4e", 0.2744, 0.7436, 0.0437], ["F", "4e", 0.0335, 0.5961, 0.7282], ["F", "4e", 0.0346, 0.7386, 0.9486], ["F", "4e", 0.2576, 0.5466, 0.1696], ["F", "4e", 0.2702, 0.0179, 0.1374], ["F", "4e", 0.2807, 0.0441, 0.4568], ["F", "4e", 0.2902, 0.5553, 0.4218], ["F", "4e", 0.4847, 0.2291, 0.3622]], "relaxed_in": "r²SCAN", "starting_structure": "a guess, made by putting other elements into another crystal's structure, and relaxing or resizing it with learned potentials"}, "ground_state": {"method": "r²SCAN", "program": "our DFT code", "energy_above_hull_meV_per_atom": 0, "magnetic_order": "none"}, "run_times": {"this_property": ["Our DFT code, r²SCAN single point with density of states (36 atoms, 45 k-points, 420-point k-mesh for the density of states): 84 s on 16 vCPUs (AMD EPYC)."]}}